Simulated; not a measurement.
{"material": "P6₃/mmc MgMoN₂(0001) on Pbam Ca₂SnO₄(010)", "family": "junctions of semiconductors and insulators", "design": {"substrate": "Ca2SnO4", "film": "MgMoN2", "fit": 1}, "method": "One abrupt interface between two stoichiometric slabs in vacuum, at 0 K, with the film strained to the substrate. Indices are on the axes of each space group's standard setting. Each crystal was relaxed beforehand in r²SCAN+rVV10 in VASP. The learned potential PET-MAD ranked its faces and endings, and with D3 chose the arrangement, and but for magnetic metals and some other magnets set the film's thinning and inner displacements and each slab's far face, which DFT holds as they are. r²SCAN+rVV10 in our DFT code (PAW, 480 eV, dipole correction) relaxed up to 6 Å on each side of the interface, and the same atoms of each slab alone, for up to three pairs of endings. The values are those of the pair with the highest work of separation less the cost of its two cuts, which is the potential's less what the bare slabs gain in DFT. Band edges are those of the unstrained bulk crystals in HSE06, plus any spin–orbit shift from r²SCAN in VASP, lined up by the atoms' potentials in each slab's middle, and followed to the interface along any field there.", "check_against_measurements": {"summary": "The valence offsets were compared with published measurements on 103 pairs, whatever face was measured, and the conduction offsets on 40, many of them derived from measured gaps. They were 0.91 and 0.93 eV off (root mean square). Half of the valence offsets were within 0.38 eV, but 19 missed by over 1 eV, and the worst by 3.9 eV. Sorted afterwards, those with a face that is said to be made neutral by a partly filled plane, or with a warning of a field, did no better than predicting no change, and those with a gap of over 6 eV were about 1.2 eV off. The work and the dipole are unchecked. About a fifth of the library was added after this comparison: most of its magnets, ordered alloys and semimetals, every crystal of over 24 atoms, and those with Pr, Nd or a noble gas.", "properties": {"valence offset": {"bar": "missed, with a mean error in a change of 0.92 eV, against a bar of 0.35 and 1.76 for predicting no change", "least_change_taken_as_resolved": "0.95 eV"}, "conduction offset": {"bar": "missed, with a mean error in a change of 0.70 eV, against a bar of 0.35 and 1.42 for predicting no change", "least_change_taken_as_resolved": "0.95 eV"}}}, "warnings": ["Nothing tests how far the two crystals would react in time, or whether this interface could be grown. Other faces, endings or oxygen contents can give very different values."], "caution": "Some of these results are doubtful; see the notes after them.", "substrate": {"formula": "Ca2SnO4", "space_group": "Pbam", "lattice_lengths_A": [5.748, 9.68, 3.268], "face": "(010)", "cells_in_the_ending": 1, "outer_planes_before_relaxing": "CaO, O at 1.4 Å, Sn at 1.9 Å, O at 2.3 Å", "on_the_relaxed_bare_face": "each element's outermost atom lies at a depth of 0.0 Å for O, 0.2 Å for Ca and 1.7 Å for Sn", "hse06_gap_eV": 4.47, "r2scan_rvv10_gap_without_spin_orbit_coupling_eV": 3.46, "spin_orbit_coupling_included": true, "bare_ionisation_energy_eV": 6.01, "bare_electron_affinity_eV": 1.53}, "film": {"formula": "MgMoN2", "space_group": "P6_3/mmc", "lattice_lengths_A": [2.906, 2.906, 10.504], "face": "(0001)", "cells_in_the_ending": 2, "outer_planes_before_relaxing": "Mg, N₂ at 1.3 Å, Mo₂ at 2.6 Å", "on_the_relaxed_bare_face": "each element's outermost atom lies at a depth of 0.0 Å for Mg, 1.2 Å for N and 2.5 Å for Mo", "note": "The lattice lengths are the unstrained crystal's, and the bare levels the strained film's.", "hse06_gap_eV": 1.28, "r2scan_rvv10_gap_without_spin_orbit_coupling_eV": 0.87, "spin_orbit_coupling_included": true, "bare_ionisation_energy_eV": 2.98, "bare_electron_affinity_eV": 1.7}, "fit": "8 cells of MgMoN₂(0001) on 3 of Ca₂SnO₄(010), with [1-210] along [100], in 56.4 Å² and 244 atoms; the film is strained by −1.1% and −2.6% in the plane and +0.8% along its normal", "values": {"valence_offset_eV": 3.74, "conduction_offset_eV": 0.54, "work_of_separation_J_per_m2": 2.54, "shortest_distance_across_A": 1.97, "interface_dipole_eV": 0.72, "alignment": "staggered (type II), with the lower conduction edge in Ca₂SnO₄ and the higher valence edge in MgMoN₂"}, "standard_errors": {"work_of_separation_J_per_m2": 0.03, "valence_offset_eV": 0.24, "conduction_offset_eV": 0.24, "interface_dipole_eV": 0.85, "shortest_distance_across_A": 0.04}, "definitions": {"valence_offset_eV": "The film's valence edge less the substrate's.", "conduction_offset_eV": "The film's conduction edge less the substrate's.", "work_of_separation_J_per_m2": "The energy to part the interface into two relaxed slabs, with the film still strained.", "shortest_distance_across_A": "The shortest distance between an atom of the substrate and one of the film.", "interface_dipole_eV": "How far joining raises the film's levels against the substrate's, from where a common vacuum level puts them.", "standard_errors": "Rough allowances for tied endings, a field in a slab, charge in r²SCAN's bands or a semimetal's gap on the k-mesh. They aren't statistical, and leave out the method's own error."}, "search": ["the learned potential PET-MAD, with D3's dispersion, relaxed 48 placings of 3 pairs of endings, and has a work of separation of 2.97 J/m² for this one", "Ca₂SnO₄ ends, before relaxing and in one cell of its face, in CaO, O at 1.4 Å, Sn at 1.9 Å, O at 2.3 Å", "MgMoN₂(0001) is made neutral by a partly filled outer plane, and ends, before relaxing and in 2 cells of its face, in Mg, N₂ at 1.3 Å, Mo₂ at 2.6 Å"], "other_endings": ["in the same DFT with Ca₂SnO₄ ending in O, Sn at 0.5 Å, O at 1.0 Å, CaO at 2.3 Å, which ranks 0.05 J/m² behind: valence offset +3.99 eV, conduction offset +0.79 eV, dipole −0.93 eV and work of separation 2.49 J/m², with a bare ionisation energy of 7.91 eV for Ca₂SnO₄ and Mg–O nearest across (its joined cell's furthest atom, of Mg, moved 1.86 Å; less sure, for charge in r²SCAN's own bands, states deep in a bare slab's gap, a rearranged joined cell, a rearranged bare slab and the start of a reaction or of mixing)", "in the same DFT with Ca₂SnO₄ ending in CaO, CaO at 1.3 Å, O at 2.6 Å, which ranks 0.79 J/m² behind: valence offset +4.77 eV, conduction offset +1.57 eV, dipole +1.72 eV and work of separation 1.75 J/m², with a bare ionisation energy of 6.03 eV for Ca₂SnO₄ and Mg–O nearest across (its joined cell's furthest atom, of Mg, moved 1.86 Å; less sure, for a field in a slab, charge in r²SCAN's own bands, states deep in a bare slab's gap, a rearranged joined cell and a rearranged bare slab)", "another pair of endings ties with the first, in this ranking or in the potential's alone, so its values could have come first"], "bonding": "shortest distance across 1.97 Å (Mg–O, the film's atom first); contacts within 1.17 times their covalent radii and 0.7 Å of both atoms' shortest: Mg–O 16.0 per nm² at 1.97–2.21 Å, N–Ca 8.9 per nm² at 2.28–2.51 Å", "structure": {"cell_A": [[0.0, 5.748, 0.0], [-9.804, 0.0, 0.0], [0.0, 0.0, 60.48]], "symbols": "O Ca O Sn O Ca O O Ca O Sn O Ca O O Ca O Sn O Ca O O Ca O Sn O Ca O O Ca O Sn O Ca O O Ca O Sn O Ca O O Ca O Sn O Ca O O Ca O Sn O Ca O O Ca O Sn O Ca O O Ca O Sn O Ca O O Ca O Sn O Ca O O Ca O Sn O Ca O Mg N N Mo Mo N N Mg Mg N N Mo Mo N N Mg Mg N N Mo Mo N N Mg Mg N N Mo Mo N N Mg Mg N N Mo Mo N N Mg Mg N N Mo Mo N N Mg Mg N N Mo Mo N N Mg Mg N N Mo Mo N N Mg Mg N N Mo Mo N N Mg Mg N N Mo Mo N N Mg Mg N N Mo Mo N N Mg Mg N N Mo Mo N N Mg Mg N N Mo Mo N N Mg Mg N N Mo Mo N N Mg Mg N N Mo Mo N N Mg Mg N N Mo Mo N N Mg Mg N N Mo Mo N N Mg Mg N N Mo Mo N N Mg Mg N N Mo Mo N N Mg Mg N N Mo Mo N N Mg", "substrate_atoms": 84, "positions_from_the_learned_potential_A": [[-4.9, 3.88, 7.46], [-6.54, 5.24, 7.7], [-6.54, 1.51, 8.77], [-4.9, 2.85, 9.2], [-6.54, 4.14, 9.78], [-6.53, 0.41, 11.02], [-4.9, 2.08, 11.08], [-4.9, 4.96, 12.2], [-6.54, 3.28, 12.29], [-6.54, 1.31, 13.58], [-4.9, 0.0, 14.05], [-6.54, 4.44, 14.53], [-6.54, 2.47, 15.81], [-4.9, 0.79, 15.92], [-4.9, 3.66, 17.02], [-6.54, 5.35, 17.13], [-6.54, 1.57, 18.42], [-4.9, 2.87, 18.89], [-6.54, 4.18, 19.37], [-6.47, 0.47, 20.68], [-4.88, 2.11, 20.77], [-4.84, 4.96, 21.98], [-6.51, 3.38, 22.03], [-6.44, 1.33, 22.98], [-4.9, 0.14, 23.83], [-6.6, 4.72, 24.29], [-6.78, 3.93, 26.38], [-4.94, 1.12, 25.62], [-1.64, 3.88, 7.46], [-3.27, 5.24, 7.7], [-3.27, 1.51, 8.77], [-1.63, 2.85, 9.2], [-3.27, 4.14, 9.78], [-3.27, 0.41, 11.02], [-1.63, 2.08, 11.08], [-1.64, 4.96, 12.2], [-3.27, 3.28, 12.29], [-3.27, 1.31, 13.58], [-1.63, 0.0, 14.05], [-3.27, 4.44, 14.53], [-3.27, 2.47, 15.81], [-1.63, 0.79, 15.92], [-1.63, 3.66, 17.02], [-3.27, 5.35, 17.13], [-3.27, 1.57, 18.42], [-1.63, 2.87, 18.89], [-3.27, 4.18, 19.37], [-3.27, 0.38, 20.66], [-1.68, 2.05, 20.75], [-1.64, 4.96, 22.0], [-3.29, 3.27, 22.07], [-3.28, 1.35, 23.29], [-1.6, 0.24, 23.85], [-3.8, 4.51, 24.9], [-3.14, 2.6, 25.92], [-0.9, 2.69, 25.5], [-8.17, 3.88, 7.46], [-0.0, 5.24, 7.7], [-0.0, 1.51, 8.77], [-8.17, 2.85, 9.2], [-0.0, 4.14, 9.78], [-9.8, 0.41, 11.02], [-8.17, 2.08, 11.08], [-8.17, 4.96, 12.2], [0.0, 3.28, 12.29], [0.0, 1.31, 13.58], [-8.17, 0.0, 14.05], [0.0, 4.44, 14.53], [0.0, 2.47, 15.81], [-8.17, 0.79, 15.92], [-8.17, 3.66, 17.02], [0.0, 5.35, 17.13], [0.0, 1.57, 18.42], [-8.17, 2.87, 18.89], [0.0, 4.18, 19.37], [-9.79, 0.43, 20.76], [-8.14, 2.08, 20.74], [-8.38, 4.84, 22.28], [-0.08, 3.33, 21.56], [-9.63, 1.47, 23.05], [-8.02, 0.43, 23.89], [-9.0, 5.23, 25.5], [-9.06, 3.32, 24.27], [-7.84, 1.91, 25.44], [-8.98, 5.47, 53.02], [-8.19, 4.02, 51.82], [-8.2, 1.12, 51.75], [-0.02, 1.14, 50.5], [-7.38, 2.56, 50.57], [-8.2, 4.0, 49.25], [-8.19, 1.15, 49.21], [-9.01, 5.44, 47.91], [-9.01, 2.58, 47.9], [-0.02, 1.14, 46.55], [-7.37, 2.57, 46.55], [-8.19, 4.01, 45.25], [-8.19, 1.14, 45.25], [-0.02, 1.14, 43.95], [-7.37, 2.58, 43.95], [-9.01, 5.45, 42.6], [-9.01, 2.58, 42.6], [-8.2, 4.01, 41.25], [-8.2, 1.14, 41.25], [-0.02, 1.14, 39.95], [-7.38, 2.57, 39.95], [-8.2, 4.01, 38.65], [-8.2, 1.14, 38.65], [-9.01, 5.45, 37.3], [-9.01, 2.57, 37.3], [-0.02, 1.14, 35.96], [-7.37, 2.57, 35.96], [-8.19, 4.01, 34.66], [-8.19, 1.14, 34.66], [-0.02, 1.14, 33.36], [-7.37, 2.58, 33.36], [-9.01, 5.45, 32.02], [-9.01, 2.57, 32.02], [-8.18, 4.02, 30.72], [-8.19, 1.13, 30.7], [-0.02, 1.14, 29.43], [-7.39, 2.57, 29.4], [-8.26, 3.99, 28.17], [-8.2, 1.13, 28.16], [-9.6, 1.24, 26.53], [-1.63, 1.16, 53.02], [-0.83, 5.46, 51.82], [-0.85, 2.56, 51.75], [-2.47, 2.58, 50.5], [-0.03, 4.0, 50.57], [-0.85, 5.44, 49.25], [-0.84, 2.58, 49.21], [-1.66, 1.13, 47.91], [-1.65, 4.01, 47.9], [-2.47, 2.57, 46.55], [-0.02, 4.01, 46.55], [-0.84, 5.45, 45.25], [-0.84, 2.57, 45.25], [-2.47, 2.58, 43.95], [-0.02, 4.01, 43.95], [-1.66, 1.14, 42.6], [-1.66, 4.01, 42.6], [-0.84, 5.45, 41.25], [-0.84, 2.57, 41.25], [-2.48, 2.57, 39.95], [-0.02, 4.01, 39.95], [-0.84, 5.45, 38.65], [-0.84, 2.57, 38.65], [-1.66, 1.14, 37.3], [-1.66, 4.01, 37.3], [-2.47, 2.57, 35.96], [-0.02, 4.01, 35.96], [-0.84, 5.45, 34.66], [-0.84, 2.57, 34.66], [-2.47, 2.58, 33.36], [-0.02, 4.01, 33.36], [-1.67, 1.14, 32.01], [-1.67, 4.01, 32.01], [-0.86, 5.46, 30.7], [-0.87, 2.57, 30.71], [-2.47, 2.58, 29.33], [-0.02, 4.02, 29.45], [-0.82, 5.49, 28.14], [-0.79, 2.58, 28.19], [-0.35, 4.11, 26.74], [-4.08, 2.6, 53.02], [-3.28, 1.15, 51.82], [-3.3, 4.0, 51.75], [-4.92, 4.02, 50.5], [-2.48, 5.43, 50.57], [-3.3, 1.12, 49.25], [-3.29, 4.02, 49.21], [-4.11, 2.57, 47.91], [-4.11, 5.45, 47.9], [-4.92, 4.01, 46.55], [-2.47, 5.45, 46.55], [-3.29, 1.14, 45.25], [-3.29, 4.01, 45.25], [-4.92, 4.01, 43.95], [-2.47, 5.45, 43.95], [-4.11, 2.58, 42.6], [-4.11, 5.45, 42.6], [-3.3, 1.14, 41.25], [-3.3, 4.01, 41.25], [-4.93, 4.01, 39.95], [-2.48, 5.45, 39.95], [-3.29, 1.14, 38.65], [-3.29, 4.01, 38.65], [-4.11, 2.57, 37.3], [-4.11, 5.45, 37.3], [-4.92, 4.01, 35.96], [-2.47, 5.45, 35.96], [-3.29, 1.14, 34.66], [-3.29, 4.01, 34.66], [-4.92, 4.01, 33.36], [-2.47, 5.45, 33.36], [-4.11, 2.58, 31.99], [-4.11, 5.45, 31.99], [-3.3, 1.14, 30.65], [-3.31, 4.01, 30.63], [-4.93, 4.0, 29.32], [-2.47, 5.45, 29.35], [-3.27, 1.14, 28.09], [-3.28, 4.01, 28.06], [-3.97, 5.48, 26.7], [-6.53, 4.04, 53.02], [-5.74, 2.58, 51.82], [-5.75, 5.44, 51.75], [-7.37, 5.46, 50.5], [-4.93, 1.12, 50.57], [-5.75, 2.56, 49.25], [-5.74, 5.46, 49.21], [-6.56, 4.01, 47.91], [-6.56, 1.14, 47.9], [-7.37, 5.45, 46.55], [-4.92, 1.14, 46.55], [-5.74, 2.57, 45.25], [-5.74, 5.45, 45.25], [-7.37, 5.45, 43.95], [-4.92, 1.14, 43.95], [-6.56, 4.01, 42.6], [-6.56, 1.14, 42.6], [-5.75, 2.57, 41.25], [-5.75, 5.45, 41.25], [-7.38, 5.45, 39.95], [-4.93, 1.14, 39.95], [-5.74, 2.57, 38.65], [-5.74, 5.45, 38.65], [-6.56, 4.01, 37.3], [-6.56, 1.14, 37.3], [-7.37, 5.45, 35.96], [-4.92, 1.14, 35.96], [-5.74, 2.57, 34.66], [-5.74, 5.45, 34.66], [-7.37, 5.45, 33.36], [-4.92, 1.14, 33.36], [-6.55, 4.01, 32.0], [-6.55, 1.14, 32.0], [-5.73, 2.58, 30.66], [-5.73, 5.44, 30.64], [-7.39, 5.43, 29.38], [-4.93, 1.14, 29.34], [-5.78, 2.57, 28.11], [-5.75, 5.44, 28.04], [-6.54, 1.18, 26.77]], "relaxed_positions_A": [[-4.9, 3.88, 7.46], [-6.54, 5.24, 7.7], [-6.54, 1.51, 8.77], [-4.9, 2.85, 9.2], [-6.54, 4.14, 9.78], [-6.53, 0.41, 11.02], [-4.9, 2.08, 11.08], [-4.9, 4.96, 12.2], [-6.54, 3.28, 12.29], [-6.54, 1.31, 13.58], [-4.9, 0.0, 14.05], [-6.54, 4.44, 14.53], [-6.54, 2.47, 15.81], [-4.9, 0.79, 15.92], [-4.9, 3.66, 17.02], [-6.54, 5.35, 17.13], [-6.54, 1.57, 18.42], [-4.9, 2.87, 18.89], [-6.54, 4.18, 19.37], [-6.48, 0.45, 20.72], [-4.88, 2.11, 20.76], [-4.86, 4.94, 21.98], [-6.51, 3.35, 22.04], [-6.45, 1.31, 22.98], [-4.92, 0.13, 23.84], [-6.61, 4.71, 24.3], [-6.77, 3.93, 26.42], [-4.92, 1.14, 25.59], [-1.64, 3.88, 7.46], [-3.27, 5.24, 7.7], [-3.27, 1.51, 8.77], [-1.63, 2.85, 9.2], [-3.27, 4.14, 9.78], [-3.27, 0.41, 11.02], [-1.63, 2.08, 11.08], [-1.64, 4.96, 12.2], [-3.27, 3.28, 12.29], [-3.27, 1.31, 13.58], [-1.63, 0.0, 14.05], [-3.27, 4.44, 14.53], [-3.27, 2.47, 15.81], [-1.63, 0.79, 15.92], [-1.63, 3.66, 17.02], [-3.27, 5.35, 17.13], [-3.27, 1.57, 18.42], [-1.63, 2.87, 18.89], [-3.27, 4.18, 19.37], [-3.27, 0.37, 20.72], [-1.68, 2.04, 20.74], [-1.64, 4.93, 22.04], [-3.29, 3.26, 22.1], [-3.29, 1.29, 23.2], [-1.63, 0.24, 23.89], [-3.78, 4.5, 24.89], [-3.14, 2.61, 26.04], [-0.89, 2.65, 25.52], [-8.17, 3.88, 7.46], [-0.0, 5.24, 7.7], [-0.0, 1.51, 8.77], [-8.17, 2.85, 9.2], [-0.0, 4.14, 9.78], [-9.8, 0.41, 11.02], [-8.17, 2.08, 11.08], [-8.17, 4.96, 12.2], [0.0, 3.28, 12.29], [0.0, 1.31, 13.58], [-8.17, 0.0, 14.05], [0.0, 4.44, 14.53], [0.0, 2.47, 15.81], [-8.17, 0.79, 15.92], [-8.17, 3.66, 17.02], [0.0, 5.35, 17.13], [0.0, 1.57, 18.42], [-8.17, 2.87, 18.89], [0.0, 4.18, 19.37], [-9.79, 0.42, 20.81], [-8.15, 2.08, 20.73], [-8.37, 4.84, 22.26], [-0.08, 3.31, 21.59], [-9.64, 1.45, 23.04], [-8.03, 0.41, 23.9], [-9.02, 5.21, 25.48], [-9.05, 3.29, 24.29], [-7.84, 1.88, 25.43], [-8.97, 5.48, 53.0], [-8.18, 4.02, 51.8], [-8.19, 1.13, 51.74], [-0.01, 1.15, 50.49], [-7.38, 2.56, 50.55], [-8.19, 4.0, 49.24], [-8.18, 1.15, 49.2], [-9.0, 5.45, 47.89], [-9.0, 2.58, 47.89], [-0.01, 1.14, 46.54], [-7.37, 2.57, 46.54], [-8.18, 4.01, 45.24], [-8.18, 1.14, 45.24], [-0.01, 1.14, 43.94], [-7.37, 2.58, 43.94], [-9.0, 5.45, 42.59], [-9.0, 2.58, 42.59], [-8.19, 4.01, 41.24], [-8.19, 1.14, 41.24], [-0.02, 1.14, 39.94], [-7.37, 2.58, 39.94], [-8.19, 4.01, 38.64], [-8.19, 1.14, 38.64], [-9.0, 5.45, 37.29], [-9.0, 2.58, 37.29], [-0.01, 1.14, 35.94], [-7.37, 2.57, 35.94], [-8.18, 4.01, 34.64], [-8.18, 1.14, 34.64], [-0.01, 1.14, 33.34], [-7.37, 2.58, 33.34], [-9.0, 5.45, 32.0], [-9.0, 2.57, 32.0], [-8.18, 4.02, 30.69], [-8.18, 1.13, 30.68], [-0.01, 1.15, 29.4], [-7.38, 2.58, 29.37], [-8.25, 4.0, 28.15], [-8.19, 1.13, 28.15], [-9.62, 1.22, 26.57], [-1.62, 1.16, 53.0], [-0.83, 5.46, 51.8], [-0.84, 2.56, 51.74], [-2.46, 2.58, 50.49], [-0.02, 4.0, 50.55], [-0.84, 5.44, 49.24], [-0.83, 2.59, 49.2], [-1.65, 1.13, 47.89], [-1.65, 4.02, 47.89], [-2.46, 2.57, 46.54], [-0.01, 4.01, 46.54], [-0.83, 5.45, 45.24], [-0.83, 2.57, 45.24], [-2.46, 2.58, 43.94], [-0.01, 4.01, 43.94], [-1.65, 1.14, 42.59], [-1.65, 4.01, 42.59], [-0.84, 5.45, 41.24], [-0.84, 2.58, 41.24], [-2.47, 2.58, 39.94], [-0.02, 4.01, 39.94], [-0.84, 5.45, 38.64], [-0.84, 2.58, 38.64], [-1.65, 1.14, 37.29], [-1.65, 4.01, 37.29], [-2.46, 2.57, 35.94], [-0.01, 4.01, 35.94], [-0.83, 5.45, 34.64], [-0.83, 2.57, 34.64], [-2.46, 2.58, 33.34], [-0.01, 4.01, 33.34], [-1.66, 1.14, 31.98], [-1.66, 4.02, 31.98], [-0.85, 5.46, 30.68], [-0.85, 2.58, 30.7], [-2.46, 2.58, 29.32], [-0.02, 4.02, 29.43], [-0.81, 5.49, 28.13], [-0.79, 2.58, 28.19], [-0.34, 4.09, 26.76], [-4.07, 2.6, 53.0], [-3.28, 1.15, 51.8], [-3.29, 4.0, 51.74], [-4.91, 4.02, 50.49], [-2.47, 5.44, 50.55], [-3.29, 1.13, 49.24], [-3.28, 4.02, 49.2], [-4.1, 2.57, 47.89], [-4.1, 5.45, 47.89], [-4.91, 4.01, 46.54], [-2.46, 5.45, 46.54], [-3.28, 1.14, 45.24], [-3.28, 4.01, 45.24], [-4.92, 4.01, 43.94], [-2.46, 5.45, 43.94], [-4.1, 2.58, 42.59], [-4.1, 5.45, 42.59], [-3.29, 1.14, 41.24], [-3.29, 4.01, 41.24], [-4.92, 4.01, 39.94], [-2.47, 5.45, 39.94], [-3.29, 1.14, 38.64], [-3.29, 4.01, 38.64], [-4.1, 2.58, 37.29], [-4.1, 5.45, 37.29], [-4.91, 4.01, 35.94], [-2.46, 5.45, 35.94], [-3.28, 1.14, 34.64], [-3.28, 4.01, 34.64], [-4.92, 4.01, 33.34], [-2.46, 5.45, 33.34], [-4.1, 2.58, 31.96], [-4.1, 5.45, 31.96], [-3.29, 1.14, 30.63], [-3.3, 4.01, 30.62], [-4.92, 4.0, 29.3], [-2.46, 5.46, 29.33], [-3.26, 1.14, 28.08], [-3.26, 4.02, 28.05], [-3.97, 5.49, 26.72], [-6.52, 4.04, 53.0], [-5.73, 2.58, 51.8], [-5.74, 5.44, 51.74], [-7.37, 5.46, 50.49], [-4.92, 1.12, 50.55], [-5.74, 2.56, 49.24], [-5.73, 5.46, 49.2], [-6.55, 4.01, 47.89], [-6.55, 1.14, 47.89], [-7.37, 5.45, 46.54], [-4.91, 1.14, 46.54], [-5.73, 2.57, 45.24], [-5.73, 5.45, 45.24], [-7.37, 5.45, 43.94], [-4.92, 1.14, 43.94], [-6.55, 4.01, 42.59], [-6.55, 1.14, 42.59], [-5.74, 2.58, 41.24], [-5.74, 5.45, 41.24], [-7.37, 5.45, 39.94], [-4.92, 1.14, 39.94], [-5.74, 2.58, 38.64], [-5.74, 5.45, 38.64], [-6.55, 4.01, 37.29], [-6.55, 1.14, 37.29], [-7.37, 5.45, 35.94], [-4.91, 1.14, 35.94], [-5.73, 2.57, 34.64], [-5.73, 5.45, 34.64], [-7.37, 5.45, 33.34], [-4.92, 1.14, 33.34], [-6.54, 4.01, 31.97], [-6.54, 1.14, 31.97], [-5.73, 2.58, 30.63], [-5.73, 5.44, 30.61], [-7.38, 5.44, 29.35], [-4.91, 1.14, 29.32], [-5.77, 2.57, 28.09], [-5.75, 5.43, 28.02], [-6.53, 1.17, 26.78]], "largest_force_eV_per_A": 0.016}, "notes_on_the_results": {"warnings": ["Alone, the slab of MgMoN₂ has states deep in its gap, as a face that isn't fully reconstructed does. Its bare levels, the dipole and the work may therefore be far from a real surface's, and so may the line-up where the crystals hardly bond.", "In r²SCAN's narrower gaps the two crystals' bands overlap, so charge that passes between them may make the offsets too small.", "The joined cell has rearranged, moving an atom of O in Ca₂SnO₄ by 2.0 Å and an atom of Mg in MgMoN₂ by 1.5 Å, and another search could end elsewhere.", "The crystals have begun to react or mix, and the values include that. These atoms have lost at least half of their shortest bonds to their own crystal, and are bonded to the other: 1 O of Ca₂SnO₄ (from Sn to Mg).", "Alone, the slab of MgMoN₂ has rearranged, moving an atom of Mg by 1.7 Å, much as in the joined cell. Its bare levels are that slab's, and the work is measured against it."]}, "run_times": ["structure search with the learned potential PET-MAD and D3 (244 atoms): 851 s on 16 vCPUs (AMD EPYC).", "r²SCAN+rVV10 potentials and edges of a bulk crystal in our DFT code, 2 runs (8 to 14 atoms): 4 to 17 s each on 16 vCPUs (AMD EPYC, Intel Xeon).", "HSE06 band edges of a bulk crystal in our DFT code, 2 runs (8 to 14 atoms): 5 to 13 s each on 16 vCPUs (AMD EPYC).", "r²SCAN+rVV10 relaxation of a slab in our DFT code, 7 runs (84 to 244 atoms): 61 to 2,708 s each on 16 vCPUs (AMD EPYC, Intel Xeon).", "r²SCAN+rVV10 single point of a slab in our DFT code, 7 runs (84 to 244 atoms): 23 to 497 s each on 16 vCPUs (AMD EPYC, Intel Xeon)."]}